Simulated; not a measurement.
{"formula": "NaLu(CO3)2", "space_group": "C2/c", "property": "orbital make-up of the electronic states", "method": {"name": "r²SCAN, with Löwdin's projections of the states", "program": "our DFT code", "known_error": "In our tests on 61 crystals, our DFT code and VASP agreed within 0.05 eV on a centre and 1 point on a share nine times in ten, but another choice of orbitals often changes a share by 10 to 60% of itself, and typically moves a centre by 0.1 eV, or by 0.3 for an early metal's d and 0.7 for a metal's p."}, "notes": ["Our DFT code projects the states on free atoms' orbitals, made orthogonal by Löwdin's method, and our own script averages over energy, so counts and shares are approximate.", "A shell's centre is the mean energy of the middle 80% of its filled states, over all its element's atoms, and its marks are the means around their 10% and 90% points. Its count includes its share of the bonds, so a formally empty shell has one too.", "What a shell has below the lowest energy that is counted, as in the 2s bands of N, O and F, is left out, so its count can be short.", "Energies are from the valence-band top, and states are counted down to −12 eV. A shell may have gaps between its marks, so its centre is a mean and needn't be a level. Weight in a distant band can pull a mark far out, and the centre too.", "The shares of the highest filled and the lowest empty state are means over any states that are degenerate with them. Those within 0.3 eV can differ, since a flatter band nearby can outweigh that state.", "The rest of the states lies in shells that aren't named, such as most elements' outer s, or in no orbital, as between the atoms. Most metals' empty p shells aren't projected on, so their neighbours' counts and shares take in part of that weight.", "The d shell of Lu is wide enough to take in part of the neighbours' states, so its weight in the filled states can be too high.", "r²SCAN puts Lu's filled 4f levels too high, so their centre is too shallow, and their share of the highest filled states can be too high.", "These states are calculated without spin–orbit coupling, which would split Lu 4f.", "The remaining notes are on the crystal's structure and ground state.", "The gap in r²SCAN is typically 20 to 30% too narrow, by our tests."], "caution": "The crystal's structure or ground state is in some doubt; see the notes after the results.", "values": {"filled_shells": {"Lu 5d": {"electrons_per_atom": 1.2, "centre_eV": -4.2, "lower_mark_eV": -7.9, "upper_mark_eV": -1.2}, "Lu 4f": {"electrons_per_atom": 14.0, "centre_eV": -2.06, "lower_mark_eV": -2.4, "upper_mark_eV": -1.6}, "C 2p": {"electrons_per_atom": 1.4, "centre_eV": -5.96, "lower_mark_eV": -6.6, "upper_mark_eV": -5.3}, "O 2p": {"electrons_per_atom": 4.8, "centre_eV": -3.11, "lower_mark_eV": -7.1, "upper_mark_eV": -0.5}}, "shares_within_0.3_eV_of_the_valence_band_top_percent": {"O 2p": 94, "Lu 4f": 3, "Lu 5d": 1, "the rest": 1}, "shares_within_0.3_eV_of_the_conduction_band_bottom_percent": {"C 2p": 41, "Lu 5d": 36, "O 2p": 16, "the rest": 7}, "shares_of_the_highest_filled_state_percent": {"O 2p": 94, "Lu 4f": 4, "Lu 5d": 1, "the rest": 1}, "shares_of_the_lowest_empty_state_percent": {"C 2p": 41, "Lu 5d": 38, "O 2p": 14, "the rest": 7}}, "structure": {"cell": {"a": 8.147, "b": 9.764, "c": 6.345, "beta": 106.91}, "sites": [["Na", "4e", 0, 0.1244, 0.25], ["Lu", "4e", 0, 0.677, 0.25], ["C", "8f", 0.2305, 0.4035, 0.239], ["O", "8f", 0.1216, 0.3239, 0.1088], ["O", "8f", 0.1287, 0.1464, 0.6366], ["O", "8f", 0.203, 0.4677, 0.7447]], "relaxed_in": "r²SCAN", "starting_structure": "a guess, made by putting other elements into another crystal's structure, and relaxing or resizing it with learned potentials"}, "ground_state": {"method": "r²SCAN", "program": "our DFT code", "energy_above_hull_meV_per_atom": 0, "magnetic_order": "none"}, "notes_on_the_results": {"notes": ["The remaining notes are on the crystal's structure and ground state.", "Learned potentials relaxed some other structures of this formula and put them higher, and DFT didn't calculate them, so one may still be lower."]}, "run_times": {"this_property": ["Our DFT code, r²SCAN single point with density of states (20 atoms, 4×4×4 k-mesh, 9×9×9 k-mesh for the density of states): 22 s on 16 vCPUs (AMD EPYC)."]}}